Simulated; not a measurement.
{"material": "amorphous Si₄₅Al₃₂Y₂₃ oxide", "family": "silicate, aluminate and oxynitride glasses", "design": {"Al": 32, "Mg": 0, "Sr": 0, "La": 0, "Y": 23, "Sc": 0, "Ta": 0, "Ti": 0, "nitrogen": 0}, "nominal_atomic_percent": {"Si": 16.51, "Al": 11.74, "Y": 8.44, "O": 63.3}, "method": "One small cell of this glass, which a learned potential quenched from the melt. r²SCAN in the DFT code relaxed the atoms without spin, in a cell whose volume the potential had set, and HSE06 was run on the result. A gap lies between a cell's highest filled and lowest empty levels at Γ, so tail and defect states count. The formation energy is from the elements' crystals and O₂ and N₂ molecules, with no correction. The quench is many orders of magnitude faster than any real melt's, and the glass has no hydrogen or pores, so a deposited film may be denser or lighter. This composition may crystallise or unmix when it is really melted.", "check_against_measurements": "None of these values has been checked against measurements.", "atoms_in_the_cell": {"Al": 9, "O": 50, "Si": 13, "Y": 7}, "shows_crystalline_order": false, "formation_energy_ev_per_atom": -3.18, "r2scan_gap_ev": 4.501, "hse06_gap_ev": 5.554, "relaxation": {"converged": true, "steps": 6, "energy_change_ev": -0.098, "largest_force_left_ev_per_angstrom": 0.037}, "structure_from_the_learned_potential": {"cubic_cell_side_angstrom": 10.236, "positions_angstrom": {"Al": [[1.197, 7.986, 4.804], [2.596, 9.003, 7.502], [8.747, 2.049, 6.46], [4.069, 9.003, 4.755], [4.038, 6.731, 9.644], [9.827, 5.309, 0.623], [7.006, 6.847, 0.245], [0.398, 0.355, 1.163], [10.174, 3.554, 8.074]], "O": [[3.944, 5.52, 6.153], [0.012, 5.423, 7.998], [8.424, 3.381, 7.59], [4.865, 0.757, 10.035], [8.154, 5.568, 10.065], [0.908, 9.382, 7.607], [10.185, 1.689, 7.526], [5.746, 6.518, 9.26], [8.917, 10.144, 8.816], [5.381, 9.727, 5.572], [5.897, 1.85, 2.219], [8.753, 3.297, 5.158], [7.441, 2.503, 10.024], [5.722, 1.371, 7.555], [9.954, 3.534, 9.886], [0.757, 6.709, 0.425], [1.007, 0.656, 9.8], [1.541, 0.984, 2.354], [6.24, 6.772, 1.829], [8.827, 7.656, 7.884], [1.339, 1.823, 4.902], [3.61, 3.013, 5.563], [9.238, 6.482, 2.164], [3.417, 0.227, 7.822], [7.723, 0.766, 6.029], [0.698, 9.587, 4.399], [0.033, 8.989, 1.633], [8.548, 3.741, 1.834], [3.278, 3.276, 1.22], [1.406, 3.665, 6.938], [5.403, 4.163, 0.18], [5.268, 9.32, 1.763], [9.122, 1.253, 1.212], [1.304, 7.15, 3.193], [7.472, 5.018, 3.926], [2.709, 8.33, 5.784], [8.125, 5.699, 6.381], [3.239, 0.124, 3.927], [3.093, 7.597, 8.432], [0.786, 4.566, 1.837], [3.836, 2.744, 8.778], [6.728, 9.209, 7.706], [1.625, 4.411, 4.435], [0.301, 6.883, 5.898], [3.784, 7.067, 1.148], [4.61, 4.524, 3.683], [3.19, 5.144, 9.401], [4.382, 7.7, 3.634], [6.101, 4.017, 5.98], [7.518, 8.5, 10.108]], "Si": [[6.366, 0.157, 6.628], [7.58, 4.467, 5.421], [8.825, 2.734, 0.586], [4.579, 4.324, 5.309], [4.42, 1.224, 8.542], [3.867, 3.781, 10.035], [4.956, 7.763, 2.125], [1.643, 0.55, 3.942], [1.984, 3.2, 5.475], [0.31, 7.437, 1.826], [8.008, 8.833, 8.582], [9.426, 6.444, 7.036], [0.234, 0.33, 8.434]], "Y": [[3.927, 1.079, 1.864], [6.303, 4.007, 2.257], [9.73, 4.716, 3.503], [6.869, 0.445, 0.768], [2.679, 5.225, 2.509], [2.249, 5.808, 7.351], [6.835, 4.349, 8.72]]}}, "structure_relaxed_by_dft": {"cubic_cell_side_angstrom": 10.236, "positions_angstrom": {"Al": [[1.183, 7.998, 4.813], [2.61, 9.013, 7.503], [8.72, 2.055, 6.492], [4.08, 8.976, 4.756], [4.048, 6.743, 9.654], [9.819, 5.299, 0.641], [7.016, 6.859, 0.248], [0.389, 0.359, 1.169], [10.174, 3.568, 8.067]], "O": [[3.934, 5.49, 6.157], [0.015, 5.422, 7.99], [8.418, 3.4, 7.609], [4.857, 0.793, 10.034], [8.15, 5.568, 10.043], [0.922, 9.394, 7.578], [10.183, 1.7, 7.538], [5.753, 6.519, 9.269], [8.941, 10.129, 8.801], [5.381, 9.705, 5.592], [5.887, 1.867, 2.21], [8.742, 3.278, 5.167], [7.44, 2.514, 10.01], [5.715, 1.368, 7.55], [9.963, 3.534, 9.883], [0.779, 6.684, 0.464], [1.02, 0.644, 9.803], [1.526, 0.986, 2.372], [6.255, 6.794, 1.825], [8.822, 7.64, 7.88], [1.365, 1.809, 4.927], [3.631, 2.985, 5.544], [9.222, 6.475, 2.137], [3.405, 0.247, 7.838], [7.724, 0.751, 6.05], [0.679, 9.594, 4.409], [0.034, 8.984, 1.624], [8.549, 3.761, 1.802], [3.255, 3.268, 1.19], [1.438, 3.668, 6.943], [5.39, 4.171, 0.182], [5.236, 9.323, 1.756], [9.109, 1.259, 1.189], [1.259, 7.128, 3.211], [7.457, 4.996, 3.913], [2.714, 8.318, 5.785], [8.163, 5.7, 6.321], [3.238, 0.094, 3.921], [3.104, 7.612, 8.443], [0.77, 4.536, 1.854], [3.85, 2.771, 8.744], [6.715, 9.216, 7.747], [1.634, 4.397, 4.434], [0.332, 6.889, 5.927], [3.798, 7.033, 1.166], [4.609, 4.51, 3.678], [3.189, 5.156, 9.401], [4.391, 7.681, 3.633], [6.107, 4.032, 5.98], [7.544, 8.507, 10.12]], "Si": [[6.362, 0.143, 6.648], [7.585, 4.46, 5.404], [8.826, 2.74, 0.568], [4.579, 4.309, 5.299], [4.419, 1.243, 8.537], [3.864, 3.784, 10.021], [4.966, 7.76, 2.127], [1.648, 0.536, 3.949], [2.01, 3.196, 5.478], [0.284, 7.432, 1.825], [8.018, 8.826, 8.592], [9.43, 6.438, 7.027], [0.247, 0.329, 8.424]], "Y": [[3.927, 1.092, 1.869], [6.303, 4.035, 2.245], [9.735, 4.738, 3.506], [6.845, 0.469, 0.782], [2.652, 5.234, 2.49], [2.25, 5.84, 7.35], [6.799, 4.364, 8.729]]}}, "run_times": ["a learned potential's quench at 7 K/ps in LAMMPS, 4 melts to a run, 4 runs (398 to 403 atoms): 4,813 to 4,855 s each on 4 vCPUs (AMD EPYC).", "a learned potential's quench of 6 small cells in LAMMPS (79 atoms): 268 s on 4 vCPUs (Intel Xeon).", "r²SCAN relaxation, 6 runs (79 atoms): 21 to 41 s each on 16 vCPUs (AMD EPYC).", "r²SCAN single point, 6 runs (79 atoms): 6 to 16 s each on 16 vCPUs (AMD EPYC, Intel Xeon).", "HSE06 single point, 6 runs (79 atoms): 11 to 39 s each on 16 vCPUs (AMD EPYC, Intel Xeon)."]}